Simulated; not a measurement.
{"material": "Pm-3m TiRu(100) on F-43m CdTe(100)", "family": "metals on semiconductors and insulators", "design": {"substrate": "CdTe", "film": "TiRu", "fit": 1}, "method": "One abrupt interface between two stoichiometric slabs in vacuum, at 0 K, with the film strained to the substrate. Indices are on the axes of each space group's standard setting. Each crystal was relaxed beforehand in r²SCAN+rVV10 in VASP. The learned potential PET-MAD ranked its faces and endings, and with D3 chose the arrangement, and but for magnetic metals and some other magnets set the film's thinning and inner displacements and each slab's far face, which DFT holds as they are. r²SCAN+rVV10 in our DFT code (PAW, 480 eV, dipole correction) relaxed up to 6 Å on each side of the interface, and the same atoms of each slab alone, for up to three pairs of endings. The values are those of the pair with the highest work of separation less the cost of its two cuts, which is the potential's less what the bare slabs gain in DFT. Band edges are those of the unstrained bulk crystals in HSE06, plus any spin–orbit shift from r²SCAN in VASP, lined up by the atoms' potentials in each slab's middle, and followed to the interface along any field there.", "check_against_measurements": {"summary": "The barriers were compared with published measurements on 249 pairs, whatever face was measured and with a pair's two barriers related by its measured gap, and were 0.45 eV off for electrons and 0.53 for holes (root mean square), with the largest misses on wide gaps. Their differences between two substrates under one metal beat predicting none, though for electrons only narrowly without the gaps of over 5 eV, but those between two metals on one substrate didn't: they were 0.44 eV off against 0.38, though 70% of those measured at 0.2 eV or more had the right sign. The works were compared with those of 62 pairs, mostly from liquid drops on ceramics or glass and then raised by 28% (the median by which the solid metals' calculated surface energies exceed their liquids' measured surface tensions), and were 0.76 J/m² too high on average, most of all on nitrides, SiC and diamond, and their differences were worse than predicting none (1.04 against 0.54 J/m²). The dipole is unchecked. Where two metals' barriers were calculated to differ by 0.65 eV or more, the measured difference was typically a third of that, so a ranking of metals is the calculation's, and may not hold in real contacts. The 25 electron barriers that were calculated at 0.6 eV or less, with 1.5 eV or more for holes, were 0.5 eV too low on average. About a fifth of the library was added after this comparison: most of its magnets, ordered alloys and semimetals, every crystal of over 24 atoms, and those with Pr, Nd or a noble gas. Eleven electron barriers with those metals, seven of them Cr's, were then 0.77 eV off, or 0.43 without Cr on BN, which was 2.2 eV too low. Three more were stopped unfinished.", "properties": {"electron barrier": {"bar": "missed, with an error in a change of substrate of 0.63 eV, against a bar of 0.40 and 1.31 for predicting no change", "least_change_taken_as_resolved": "0.65 eV"}, "hole barrier": {"bar": "missed, with an error in a change of substrate of 0.80 eV, against a bar of 0.40 and 1.71 for predicting no change", "least_change_taken_as_resolved": "0.8 eV"}}, "failed": {"a barrier's change between two metals on one substrate": "an error of 0.44 eV, against a bar of 0.40 and 0.38 for predicting no change", "work of separation": "an error in a change of 1.04 J/m², against a bar of 0.45 and 0.54 for predicting no change"}}, "known_limit": "Against measurements of liquid metals on crystals with a gap, this method's works of separation did worse than predicting no change. They are those of ideal, clean faces, and can be many times the measured ones, above all on diamond, SiC and nitrides. Our DFT code often warns that a k-mesh, which is shifted off Γ, lacks the crystal's symmetry. For 107 bulk crystals with that warning, the HSE06 gaps were within 0.1 eV of VASP's. Its effect on the slabs is untested.", "warnings": ["Nothing tests how far the two crystals would react in time, or whether this interface could be grown. Other faces, endings or oxygen contents can give very different values."], "caution": "Some of these results are doubtful; see the notes after them.", "substrate": {"formula": "CdTe", "space_group": "F-43m", "lattice_lengths_A": [6.527, 6.527, 6.527], "face": "(100)", "cells_in_the_ending": 2, "outer_planes_before_relaxing": "Cd, Te₂ at 1.6 Å", "on_the_relaxed_bare_face": "each element's outermost atom lies at a depth of 0.0 Å for Cd and 0.0 Å for Te", "hse06_gap_eV": 1.29, "r2scan_rvv10_gap_without_spin_orbit_coupling_eV": 1.17, "spin_orbit_coupling_included": true, "bare_ionisation_energy_eV": 5.28, "bare_electron_affinity_eV": 3.99}, "film": {"formula": "TiRu", "space_group": "Pm-3m", "lattice_lengths_A": [3.064, 3.064, 3.064], "face": "(100)", "cells_in_the_ending": 1, "outer_planes_before_relaxing": "Ru, Ti at 1.5 Å", "on_the_relaxed_bare_face": "each element's outermost atom lies at a depth of 0.0 Å for Ru and 1.3 Å for Ti", "note": "The lattice lengths are the unstrained crystal's, and the bare levels the strained film's.", "bare_work_function_eV": 3.96}, "fit": "9 cells of TiRu(100) on 4 of CdTe(100), with [001] along [01-1], in 85.2 Å² and 128 atoms; the film is strained by +0.4% and +0.4% in the plane and +0.0% along its normal", "values": {"electron_barrier_eV": 0.48, "hole_barrier_eV": 0.81, "work_of_separation_J_per_m2": 2.46, "shortest_distance_across_A": 2.66, "interface_dipole_eV": -0.51}, "standard_errors": {}, "definitions": {"electron_barrier_eV": "The substrate's conduction edge less the Fermi level.", "hole_barrier_eV": "The Fermi level less the substrate's valence edge.", "work_of_separation_J_per_m2": "The energy to part the interface into two relaxed slabs, with the film still strained.", "shortest_distance_across_A": "The shortest distance between an atom of the substrate and one of the film.", "interface_dipole_eV": "How far joining raises the film's levels against the substrate's, from where a common vacuum level puts them."}, "search": ["the learned potential PET-MAD, with D3's dispersion, relaxed 32 placings of 4 pairs of endings, and has a work of separation of 2.51 J/m² for this one", "CdTe(100) is made neutral by a partly filled outer plane, and ends, before relaxing and in 2 cells of its face, in Cd, Te₂ at 1.6 Å", "TiRu ends, before relaxing and in one cell of its face, in Ru, Ti at 1.5 Å"], "other_endings": ["in the same DFT with TiRu ending in Ti, Ru at 1.5 Å, which ranks 0.47 J/m² behind: electron barrier 0.28 eV, hole barrier 1.01 eV, dipole −0.24 eV and work of separation 2.01 J/m², with a bare work function of 4.03 eV for TiRu and Ti–Te nearest across (its joined cell's furthest atom, of Cd, moved 2.35 Å; less sure, for a rearranged joined cell and a rearranged bare slab)", "in the same DFT with CdTe ending in Te, Cd₂ at 1.6 Å, which ranks 0.61 J/m² behind: electron barrier 0.49 eV, hole barrier 0.81 eV, dipole −1.48 eV and work of separation 2.10 J/m², with a bare ionisation energy of 6.25 eV for CdTe and Ru–Te nearest across (its joined cell's furthest atom, of Cd, moved 2.25 Å; less sure, for a rearranged joined cell)"], "bonding": "shortest distance across 2.66 Å (Ru–Te, the film's atom first); contacts within 1.17 times their covalent radii and 0.7 Å of both atoms' shortest: Ru–Te 16.4 per nm² at 2.66–2.83 Å, Ru–Cd 18.8 per nm² at 2.78–2.99 Å, Ti–Te 3.5 per nm² at 3.02–3.26 Å, Ti–Cd 4.7 per nm² at 3.21–3.22 Å", "structure": {"cell_A": [[0.0, 9.23, 0.0], [-9.23, 0.0, 0.0], [0.0, 0.0, 44.8]], "symbols": "Cd Te Te Cd Cd Te Te Cd Cd Te Te Cd Cd Te Te Cd Cd Te Te Cd Cd Te Te Cd Cd Te Te Cd Cd Te Te Cd Cd Te Te Cd Cd Te Te Cd Cd Te Te Cd Cd Te Te Cd Cd Te Te Cd Cd Te Te Cd Ti Ru Ti Ru Ti Ru Ti Ru Ti Ru Ti Ru Ti Ru Ti Ru Ti Ru Ti Ru Ti Ru Ti Ru Ti Ru Ti Ru Ti Ru Ti Ru Ti Ru Ti Ru Ti Ru Ti Ru Ti Ru Ti Ru Ti Ru Ti Ru Ti Ru Ti Ru Ti Ru Ti Ru Ti Ru Ti Ru Ti Ru Ti Ru Ti Ru Ti Ru Ti Ru Ti Ru", "substrate_atoms": 56, "positions_from_the_learned_potential_A": [[-6.93, 2.3, 6.52], [-0.32, 2.31, 6.56], [-8.91, 6.92, 6.56], [-4.61, 4.62, 8.24], [-9.23, 4.62, 8.24], [-6.92, 4.6, 9.89], [-2.31, 4.63, 9.89], [-2.31, 6.92, 11.51], [-2.31, 2.31, 11.51], [0.0, 2.31, 13.14], [-0.0, 6.92, 13.14], [-0.0, 0.0, 14.78], [0.0, 4.62, 14.78], [-6.92, 4.62, 16.41], [-2.31, 4.62, 16.41], [-2.31, 6.92, 18.04], [-2.31, 2.31, 18.04], [-0.0, 2.31, 19.67], [-0.0, 6.92, 19.67], [-0.0, 0.0, 21.3], [0.0, 4.62, 21.3], [-7.01, 4.33, 22.91], [-2.34, 4.33, 23.04], [-9.1, 0.82, 25.94], [-6.9, 6.87, 23.92], [-3.03, 0.76, 26.17], [-9.19, 6.9, 25.96], [-9.22, 3.74, 25.92], [-2.31, 6.92, 6.52], [-4.94, 6.93, 6.56], [-4.3, 2.31, 6.56], [-9.23, 0.0, 8.24], [-4.62, 0.0, 8.24], [-2.31, 9.22, 9.89], [-6.92, 0.01, 9.89], [-6.92, 2.31, 11.51], [-6.92, 6.92, 11.51], [-4.62, 6.92, 13.14], [-4.62, 2.31, 13.14], [-4.62, 4.62, 14.78], [-4.62, 0.0, 14.78], [-2.31, 0.0, 16.41], [-6.92, 0.0, 16.41], [-6.92, 2.31, 18.04], [-6.92, 6.92, 18.04], [-4.62, 6.92, 19.67], [-4.62, 2.31, 19.67], [-4.62, 4.62, 21.3], [-4.62, 0.0, 21.3], [-2.23, 0.27, 22.89], [-6.89, 0.27, 23.05], [-2.26, 6.97, 23.9], [-2.89, 4.01, 25.89], [-4.57, 6.91, 25.6], [-6.06, 3.81, 26.16], [-6.21, 0.56, 25.9], [-6.09, 0.75, 38.28], [-4.55, 2.28, 36.88], [-6.09, 0.75, 35.29], [-4.55, 2.29, 33.78], [-6.09, 0.75, 32.21], [-4.55, 2.29, 30.74], [-6.11, 0.74, 29.11], [-4.55, 2.29, 27.75], [-6.09, 3.83, 38.28], [-4.55, 5.36, 36.88], [-6.09, 3.83, 35.29], [-4.55, 5.36, 33.78], [-6.09, 3.82, 32.23], [-4.55, 5.36, 30.74], [-6.1, 3.83, 29.18], [-4.58, 5.38, 27.75], [-6.09, 6.9, 38.28], [-4.55, 8.44, 36.88], [-6.09, 6.9, 35.29], [-4.55, 8.44, 33.78], [-6.08, 6.9, 32.22], [-4.55, 8.45, 30.74], [-6.11, 6.9, 29.12], [-4.53, 8.43, 27.75], [-3.01, 0.75, 38.28], [-1.47, 2.28, 36.88], [-3.01, 0.75, 35.29], [-1.47, 2.29, 33.78], [-3.02, 0.75, 32.23], [-1.47, 2.29, 30.75], [-3.0, 0.75, 29.18], [-1.51, 2.28, 27.76], [-3.01, 3.83, 38.28], [-1.47, 5.36, 36.88], [-3.01, 3.83, 35.29], [-1.47, 5.36, 33.78], [-3.01, 3.83, 32.21], [-1.47, 5.36, 30.76], [-2.99, 3.83, 29.11], [-1.39, 5.44, 27.79], [-3.01, 6.9, 38.28], [-1.47, 8.44, 36.88], [-3.01, 6.9, 35.29], [-1.47, 8.44, 33.78], [-3.02, 6.9, 32.22], [-1.47, 8.44, 30.75], [-2.99, 6.9, 29.12], [-1.48, 8.44, 27.76], [-9.16, 0.75, 38.28], [-7.63, 2.28, 36.88], [-9.17, 0.75, 35.29], [-7.63, 2.29, 33.78], [-9.16, 0.75, 32.22], [-7.63, 2.28, 30.75], [-9.17, 0.73, 29.1], [-7.59, 2.3, 27.76], [-9.16, 3.83, 38.28], [-7.63, 5.36, 36.88], [-9.17, 3.83, 35.29], [-7.63, 5.36, 33.78], [-9.17, 3.82, 32.22], [-7.63, 5.36, 30.75], [-9.16, 3.84, 29.1], [-7.62, 5.36, 27.75], [-9.16, 6.9, 38.28], [-7.63, 8.44, 36.88], [-9.17, 6.9, 35.29], [-7.63, 8.44, 33.78], [-9.17, 6.9, 32.24], [-7.63, 8.44, 30.76], [-9.17, 6.9, 29.19], [-7.71, 8.36, 27.8]], "relaxed_positions_A": [[-6.93, 2.3, 6.52], [-0.32, 2.31, 6.56], [-8.91, 6.92, 6.56], [-4.61, 4.62, 8.24], [-9.23, 4.62, 8.24], [-6.92, 4.6, 9.89], [-2.31, 4.63, 9.89], [-2.31, 6.92, 11.51], [-2.31, 2.31, 11.51], [0.0, 2.31, 13.14], [0.0, 6.92, 13.14], [0.0, 0.0, 14.78], [0.0, 4.62, 14.78], [-6.92, 4.62, 16.41], [-2.31, 4.62, 16.41], [-2.31, 6.92, 18.04], [-2.31, 2.31, 18.04], [0.0, 2.31, 19.67], [0.0, 6.92, 19.67], [0.0, 0.0, 21.3], [0.0, 4.62, 21.3], [-7.0, 4.3, 22.88], [-2.34, 4.33, 23.01], [-9.09, 0.84, 25.98], [-6.9, 6.85, 23.86], [-2.99, 0.76, 26.2], [-9.18, 6.9, 25.98], [-9.24, 3.73, 25.97], [-2.31, 6.92, 6.52], [-4.94, 6.93, 6.56], [-4.3, 2.31, 6.56], [-9.23, 0.0, 8.24], [-4.62, 0.0, 8.24], [-2.31, 9.22, 9.89], [-6.92, 0.01, 9.89], [-6.92, 2.31, 11.51], [-6.92, 6.92, 11.51], [-4.62, 6.92, 13.14], [-4.62, 2.31, 13.14], [-4.62, 4.62, 14.78], [-4.62, 0.0, 14.78], [-2.31, 0.0, 16.41], [-6.92, 0.0, 16.41], [-6.92, 2.31, 18.04], [-6.92, 6.92, 18.04], [-4.62, 6.92, 19.67], [-4.62, 2.31, 19.67], [-4.62, 4.62, 21.3], [-4.62, 0.0, 21.3], [-2.24, 0.3, 22.87], [-6.88, 0.26, 23.02], [-2.25, 6.98, 23.85], [-2.89, 4.0, 25.94], [-4.57, 6.91, 25.55], [-6.11, 3.82, 26.19], [-6.22, 0.57, 25.95], [-6.09, 0.75, 38.29], [-4.55, 2.28, 36.89], [-6.09, 0.75, 35.3], [-4.55, 2.28, 33.8], [-6.09, 0.75, 32.24], [-4.55, 2.29, 30.76], [-6.1, 0.72, 29.16], [-4.55, 2.29, 27.73], [-6.09, 3.83, 38.29], [-4.55, 5.36, 36.89], [-6.09, 3.82, 35.3], [-4.55, 5.36, 33.8], [-6.09, 3.82, 32.26], [-4.55, 5.36, 30.77], [-6.09, 3.83, 29.22], [-4.58, 5.4, 27.77], [-6.09, 6.9, 38.29], [-4.55, 8.44, 36.89], [-6.09, 6.9, 35.3], [-4.55, 8.44, 33.8], [-6.09, 6.9, 32.26], [-4.55, 8.44, 30.77], [-6.11, 6.89, 29.19], [-4.53, 8.4, 27.77], [-3.01, 0.75, 38.29], [-1.48, 2.28, 36.89], [-3.01, 0.75, 35.3], [-1.48, 2.28, 33.8], [-3.02, 0.75, 32.26], [-1.48, 2.29, 30.77], [-3.01, 0.74, 29.22], [-1.5, 2.26, 27.81], [-3.01, 3.83, 38.29], [-1.48, 5.36, 36.89], [-3.01, 3.82, 35.3], [-1.48, 5.36, 33.8], [-3.01, 3.82, 32.24], [-1.48, 5.36, 30.79], [-3.0, 3.85, 29.15], [-1.41, 5.44, 27.84], [-3.01, 6.9, 38.29], [-1.48, 8.44, 36.89], [-3.01, 6.9, 35.3], [-1.48, 8.44, 33.8], [-3.02, 6.9, 32.26], [-1.48, 8.44, 30.78], [-3.0, 6.91, 29.19], [-1.46, 8.43, 27.8], [-9.17, 0.75, 38.29], [-7.63, 2.28, 36.89], [-9.17, 0.75, 35.3], [-7.63, 2.28, 33.8], [-9.16, 0.75, 32.25], [-7.63, 2.28, 30.77], [-9.17, 0.72, 29.18], [-7.6, 2.32, 27.81], [-9.17, 3.83, 38.29], [-7.63, 5.36, 36.89], [-9.17, 3.82, 35.3], [-7.63, 5.36, 33.8], [-9.17, 3.82, 32.25], [-7.63, 5.36, 30.79], [-9.17, 3.85, 29.19], [-7.64, 5.37, 27.8], [-9.17, 6.9, 38.29], [-7.63, 8.44, 36.89], [-9.17, 6.9, 35.3], [-7.63, 8.44, 33.8], [-9.17, 6.9, 32.28], [-7.62, 8.44, 30.79], [-9.17, 6.9, 29.24], [-7.7, 8.36, 27.84]], "largest_force_eV_per_A": 0.015}, "notes_on_the_results": {"warnings": ["CdTe's bare levels, and so the dipole, are those of its partly filled plane, and may be far from a real surface's. So may the line-up, where the crystals hardly bond.", "The joined cell has rearranged, moving an atom of Te in CdTe by 3.4 Å, and another search could end elsewhere.", "The crystals have begun to react or mix, and the values include that. These atoms have lost at least half of their shortest bonds to their own crystal, and are bonded to the other: 1 Cd of CdTe (from Te to Ru).", "Alone, the slab of CdTe has rearranged, moving an atom of Cd by 1.5 Å. Its bare levels are that slab's, and the work is measured against it."]}, "run_times": ["structure search with the learned potential PET-MAD and D3 (128 atoms): 302 s on 16 vCPUs (AMD EPYC).", "r²SCAN+rVV10 potentials and edges of a bulk crystal in our DFT code (2 atoms): 4 s on 16 vCPUs (AMD EPYC).", "HSE06 band edges of a bulk crystal in our DFT code (2 atoms): 9 s on 16 vCPUs (AMD EPYC).", "r²SCAN+rVV10 relaxation of a slab in our DFT code, 7 runs (56 to 128 atoms): 66 to 1,063 s each on 16 vCPUs (AMD EPYC).", "r²SCAN+rVV10 single point of a slab in our DFT code, 3 runs (128 atoms): 256 to 299 s each on 60 vCPUs (Intel Xeon).", "r²SCAN+rVV10 single point of a slab in our DFT code, 4 runs (56 to 72 atoms): 90 to 145 s each on 16 vCPUs (AMD EPYC)."]}